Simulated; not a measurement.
{"title": "Diffusion of Rh through TaSi₂, as an interstitial", "series": ["Guests in TaSi₂, between the sites", "Rh in silicides, between the sites"], "method": "Plane-wave PAW DFT in our DFT code, in a neutral periodic cell of the ideal crystal, of fixed size, at 0 K, with no zero-point energy or spin–orbit coupling. The learned potential PET-OMat-S 1.0 proposed starting structures, and gives none of the values. r²SCAN relaxed them with quicker settings: a 2×2×2 k-mesh, a smearing of 0.2 eV, coarser grids, larger cores for a host's late metals, and plane waves that fade out around 390 eV. r²SCAN's energies are single points at those structures, on a 5×5×5 mesh (interpolated from a coarser one) with that cutoff at 450 eV and a search for lower electronic and magnetic states, and are extrapolated from a smearing of 0.1 eV to none. PBEsol, RPBE and optB86b-vdW gave single points on the coarse mesh, with spin only where r²SCAN has moments and with those structures stretched to each one's own lattice, and take r²SCAN's correction for the mesh. Tantalum has 13 valence electrons.", "search": "The potential found 7 forms and tried 44 paths between them. r²SCAN then made 11 relaxations, screened the saddles that could matter by single points, and made 4 climbing-image elastic bands, from bent starts. No saddle's vibrations were calculated. The search lets the guest push out a host atom that stays near, but adds no other defect to the ideal crystal. This is diffusion through the perfect lattice, while in a real film grain boundaries are often much faster.", "definitions": "The migration barrier is the highest saddle of the lowest path found on which the guest can travel without end, over the defect's lowest form. The highest saddle over the guest's own element is the solution energy plus the barrier. The guest comes from face-centred cubic Rh. A relaxation volume is by how much the defect would swell the crystal at a fixed shape (which the bulk modulus also assumes), and directions are on the conventional cell's three axes.", "known_errors": "Interstitials' barriers in compounds haven't been checked against measurements. In tests, a final mesh 1.6 times as dense moved 9 barriers by 0.01 eV on average (0.4% of their size, and 0.03 eV at most), and 21 vacancies' formation energies by 0.03 eV on average (1.4% of their size, and 0.13 eV at most). Cells of twice the size moved 14 barriers by 0.09 eV on average (3.0% of their size, and 0.39 eV at most), and 12 vacancies' formation energies by 0.07 eV on average (2.3% of their size, and 0.29 eV at most). VASP in our DFT code's place moved 7 barriers by 0.01 eV on average (0.3% of their size, and 0.02 eV at most), and 4 vacancies' formation energies by 0.01 eV on average (0.3% of their size, and 0.02 eV at most). The search can miss a lower path or form. Of 53 routes that a test searched again, twice as hard and with other potentials, 4 ended with a saddle or a resting form over 0.1 eV lower, and 2 with one that much higher, by up to 23% of the barrier. ", "host": {"name": "TaSi₂", "structure": "CrSi₂ type", "space_group": "P6_222 (180)", "r²SCAN lattice constants, Å": [4.777, 4.777, 6.556], "r²SCAN bulk modulus, GPa": 196, "supercell": "162 sites, at least 13.11 Å from their images", "formation energy, eV per atom": {"r²SCAN": -0.46, "PBEsol": -0.58, "RPBE": -0.44, "optB86b-vdW": -0.45}, "r²SCAN mean Bader charges, e": {"Ta": 0.94, "Si": -0.47}, "r²SCAN chemical potentials, in eV from the pure elements'": {"Ta-rich": {"Ta": 0.0, "Si": -0.69}, "Si-rich": {"Ta": -1.38, "Si": 0.0}}}, "values": {"migration barrier, eV": {"r²SCAN": 1.92, "PBEsol": 1.86, "RPBE": 1.82, "optB86b-vdW": 1.85}, "solution energy, eV": {"r²SCAN": 2.23, "PBEsol": 2.29, "RPBE": 2.08, "optB86b-vdW": 2.15}, "highest saddle over the guest's own element, eV": {"r²SCAN": 4.15, "PBEsol": 4.15, "RPBE": 3.9, "optB86b-vdW": 4.0}, "directions": "That barrier is for travel along [1 0 0] or any equivalent.", "migration barrier in all three dimensions, eV": {"r²SCAN": 2.24, "PBEsol": 2.24, "RPBE": 2.12, "optB86b-vdW": 2.14}, "agreement": "r²SCAN, PBEsol, RPBE and optB86b-vdW put the migration barrier from 1.82 to 1.92 eV, a spread of 5% of r²SCAN's value."}, "rates": {"about": "Each is log₁₀ of a rate in s⁻¹, as ν exp(−E/kT) with that functional's energy. ν is 4 THz, the frequency in a sine-shaped well of the limiting hop's r²SCAN height, length and mass. That leaves out the entropy and the number of equivalent hops, which can add two or more decades, and an error of 0.1 eV is 0.75 decades at 400 °C.", "one interstitial's passages over the highest saddle": {"100 °C": {"r²SCAN": -13.4, "PBEsol": -12.5, "RPBE": -12.0, "optB86b-vdW": -12.4}, "400 °C": {"r²SCAN": -1.8, "PBEsol": -1.3, "RPBE": -1.0, "optB86b-vdW": -1.2}, "800 °C": {"r²SCAN": 3.6, "PBEsol": 3.9, "RPBE": 4.1, "optB86b-vdW": 3.9}}}, "the lowest form, in r²SCAN": {"form": "The guest lies off the sites, 1.78 Å from the nearest.", "guest's nearest atoms' distances, Å": {"Si": [2.19, 2.19, 2.19, 2.19], "Ta": [2.74, 2.74, 2.74, 2.74]}, "guest's Bader charge, e": -2.57, "guest's Bader volume, Å³": 19.2, "guest's moment, μB": 0.0, "relaxation volume, Å³": 21.2, "atoms around the guest (x y z from it, Å)": "Si -1.52 -0.84 -1.33; Si 1.52 0.84 -1.33; Si 1.52 -0.83 1.33; Si -1.52 0.83 1.33; Ta 1.28 -2.16 -1.10; Ta -1.28 2.16 -1.10; Ta 1.27 2.16 1.11; Ta -1.27 -2.16 1.11; Ta 0.00 0.00 -3.26; Ta 0.00 0.00 3.27"}, "the highest saddle, in r²SCAN": {"on a hop in which": "the guest moves 2.39 Å", "guest's nearest atoms' distances, Å": {"Si": [2.17, 2.29, 2.4, 2.66, 2.77], "Ta": [2.6, 2.66]}, "guest's moment, μB": 0.0, "relaxation volume, Å³": 20.1, "atoms around the guest (x y z from it, Å)": "Si 1.33 -1.06 1.34; Si -1.21 0.32 -1.92; Si 0.20 2.35 0.47; Ta -2.32 1.07 0.45; Ta 1.51 -1.16 -1.86; Si 1.34 1.56 -1.69; Si -2.10 -1.76 0.39; Ta 2.65 1.00 0.47; Ta -0.96 -1.06 2.64; Si -1.02 -2.48 -1.76; Si -0.95 1.64 2.60; Ta 0.23 -3.19 0.42; Si 1.35 0.57 2.87"}, "path": {"about": "Energies here are r²SCAN's with the quicker settings, over form A, which is the lowest with the final ones. These hops can be repeated without end, and each round advances the guest by 4.78 Å along [1 0 0] on average.", "forms": {"A": {"energy, eV": 0.0, "form": "The guest lies off the sites, 1.78 Å from the nearest."}, "B": {"energy, eV": 0.28, "form": "The guest lies off the sites, 1.7 Å from the nearest."}}, "hops": [{"from": "A", "to": "B", "in which": "the guest moves 2.39 Å", "top, eV": 1.97}, {"from": "B", "to": "A", "in which": "the guest moves 2.39 Å", "top, eV": 1.97}]}, "run_times": ["r²SCAN relaxation of the perfect supercell, in our DFT code (162 atoms): 145 s on 16 vCPUs (AMD EPYC).", "r²SCAN single points at the full cutoff, on the fine mesh with a search for lower electronic states, and on the coarse mesh, in our DFT code, 4 runs (162 to 163 atoms): 478 to 802 s each on 32 vCPUs (AMD EPYC, AMD EPYC 9755).", "single points in PBEsol, RPBE, optB86b-vdW, in our DFT code, 2 runs (162 to 163 atoms): 154 to 1,725 s each on 8 vCPUs (AMD EPYC, Intel Xeon).", "relaxations of a reference crystal or molecule in each functional, in our DFT code, 8 runs (1 to 9 atoms): 5 to 46 s each on 8 vCPUs (AMD EPYC).", "a search for forms and paths with the learned potential PET-OMat-S 1.0, which only proposes structures (163 atoms): 900 s on 8 vCPUs (Intel Xeon).", "a stretch of the search for the lowest path, which is many r²SCAN relaxations and elastic bands, in our DFT code, 2 runs (163 atoms): 1,219 to 3,357 s each on 16 vCPUs (AMD EPYC, Intel Xeon)."]}